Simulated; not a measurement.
{"subject": "Diffusion of F as an interstitial along the Σ3 (111)[1-10] symmetric tilt boundary of RuAl (CsCl type)", "series": ["Interstitials diffusing along the Σ3 (111)[1-10] symmetric tilt boundary of RuAl (CsCl type), in which the moving element changes", "Diffusion of F as an interstitial along grain boundaries of RuAl (CsCl type), in which the boundary changes"], "method": "Plane-wave PAW r²SCAN, at a cutoff of 570 eV, with no spin–orbit coupling, zero-point energy, tunnelling or entropy. The periodic cell has 112 sites and one defect, 8.4 Å from its images. Its size is fixed, as are the atoms at its second boundary, 12.5 Å away. The perfect crystal's cell has 128 sites, and meshes that are about as dense. A learned potential proposed the defect's forms and the hops between them, some of several atoms at once, within about 4.5 Å of the boundary. An optimiser of ours then relaxed on r²SCAN's forces the forms that might be lowest, and the forms and saddles of the lowest routes, aiming at 0.03 eV/Å, on 6 k-points and with a Gaussian smearing of 0.25 eV. Those runs had no spin. Hops in which atoms pass from site to site in a ring round the cell, or that take an antisite about half its width from the rest of the defect, were left out. Each relaxed hop was traced from end to end, in steps that move no atom by more than about 1 Å, so a short one may have no points but its ends and its top. No frequencies were calculated. Each energy is a single point on 39 k-points, with a search for lower electronic states, extrapolated from a smearing of 0.15 eV. There the program solves a few k-points and interpolates to the rest, and the search's trials take a coarser mesh. The other methods are such single points on r²SCAN's deciding structures, on 39 k-points, scaled to their own volume of RuAl: PBEsol (510 eV, lengths × 0.9975) and RPBE (510 eV, lengths × 1.0131). Lengths, charges and moments are r²SCAN's. A route is a chain of hops that carries F on without end, at least partly along the named direction, and its migration barrier is its highest point over that defect's lowest form. Each migration barrier counts from the lowest state in its own cell, so where the boundary binds the mover it can have a higher one than the crystal and still carry more.", "known_errors": "In random cases without a gap, a second search, twice as hard and on another potential, changed the easiest direction's value by 0.03 eV on average (2% of the mean value), and by over 0.1 eV in 4 of 32, and the other direction's by 0.02 eV on average (1% of the mean value), and by over 0.1 eV in 3 of 32. In tests, mostly of metals' grain boundaries, a new search in a cell of about twice the area changed the easiest direction's value by 0.15 eV on average (8% of the mean value), and by over 0.1 eV in 7 of 12, and the other direction's by 0.13 eV on average (6% of the mean value), and by over 0.1 eV in 3 of 11. One ordered boundary or interface at 0 K isn't a real one, which is more disordered and has many routes.", "lab_check": "Too few measurements could be compared to pass or fail our migration barriers in conducting compounds. The mean error of r²SCAN was 1.56 eV for 3 loosely measured activation energies of guests in films of TiN (205% of their size, with all of ours too high). Such measurements disagree widely, and a film may have open gaps between its grains.", "clean_boundary": {"method": "r²SCAN", "crystal": "CsCl type", "sigma": 3, "disorientation_deg": 60.0, "energy_J_m2": 1.557, "excess_volume_A": 0.43, "roomiest_hole_radius_A": 2.08, "roomiest_hole_radius_in_the_bulk_A": 1.67, "repeat_in_coincidence_cells": 1, "found_by": "A search of 1,140 trials on interatomic potentials, ranked by the learned PET-MAD, varied the grains' slide, the boundary's number of atoms and its repeat, at the crystal's composition. r²SCAN relaxed the lowest candidates, and this is the lowest of those that ended soundly, or the simplest that ties with it."}, "in_the_perfect_crystal": [{"defect": "F as an interstitial", "searched": {"PET-MAD": {"starts": 23, "forms": 2, "paths": 60}, "r²SCAN": {"forms": 2, "paths": 11, "further_tops_looked_at": 5}}, "forms": [{"form": "A", "F": {"neighbours_A": {"Al": [1.89, 1.89], "Ru": [2.11, 2.11]}, "next_atom_beyond_those_A": 2.74, "Voronoi_volume_A3": 10.1, "Bader_charge_e": -0.96, "moment_muB": 0.0}, "over_the_lowest_form_eV": {"r²SCAN": 0.0}}, {"form": "B", "F": {"neighbours_A": {"Al": [1.85, 1.85], "Ru": [2.24, 2.26, 2.27, 2.29]}, "next_atom_beyond_those_A": 3.35, "Voronoi_volume_A3": 9.4, "Bader_charge_e": -0.96, "moment_muB": 0.0}, "over_the_lowest_form_eV": {"r²SCAN": 0.17}}], "main_hops": [{"hop": 1, "between_forms": ["A", "A"], "atoms_that_move_A": [["F", 2.98], ["Ru", 0.9]], "F_at_the_top": {"neighbours_A": {"Al": [1.87, 2.25, 2.28], "Ru": [2.09, 2.09]}, "next_atom_beyond_those_A": 2.63, "Voronoi_volume_A3": 10.2, "Bader_charge_e": -0.96, "moment_muB": 0.0}, "top_over_its_two_ends_eV": {"r²SCAN": [0.12, 0.12]}, "top_over_the_lowest_form_eV": {"r²SCAN": 0.12}}], "lowest_route_in_any_direction": {"hops_in_a_repeat": 2, "repeat_A": 2.98, "highest_hop": 1, "migration_barrier_eV": {"r²SCAN": 0.12, "PBEsol": 0.12, "RPBE": 0.1}}}], "at_the_boundary": [{"defect": "F as an interstitial", "searched": {"PET-MAD": {"starts": 29, "forms": 8, "paths": 130}, "r²SCAN": {"forms": 2, "paths": 2}}, "forms": [{"form": "A", "F": {"height_A": 0.0, "neighbours_A": {"Al": [1.99, 2.0]}, "next_atom_beyond_those_A": 2.54, "Voronoi_volume_A3": 11.2, "Bader_charge_e": -0.97}, "over_the_lowest_form_eV": {"r²SCAN": 0.0}}, {"form": "B", "F": {"height_A": 0.62, "neighbours_A": {"Al": [1.88, 2.0], "Ru": [2.21]}, "next_atom_beyond_those_A": 2.74, "Voronoi_volume_A3": 14.5, "Bader_charge_e": -0.97}, "atoms_between_sites": ["F", "Ru"], "host_atoms_well_off_their_sites": 1, "over_the_lowest_form_eV": {"r²SCAN": 0.67}}], "main_hops": [{"hop": 1, "between_forms": ["B", "B"], "atoms_that_move_A": [["F", 1.15]], "F_at_the_top": {"height_A": 0.6, "neighbours_A": {"Al": [1.81], "Ru": [2.15]}, "next_atom_beyond_those_A": 2.57, "Voronoi_volume_A3": 15.0, "Bader_charge_e": -0.92}, "top_over_its_two_ends_eV": {"r²SCAN": [0.06, 0.06]}, "top_over_the_lowest_form_eV": {"r²SCAN": 0.73}}, {"hop": 2, "between_forms": ["B", "A"], "atoms_that_move_A": [["Ru", 2.56], ["F", 1.68]], "F_at_the_top": {"height_A": 0.41, "neighbours_A": {"Al": [1.9, 1.9]}, "next_atom_beyond_those_A": 2.34, "Voronoi_volume_A3": 12.6, "Bader_charge_e": -0.99}, "top_over_its_two_ends_eV": {"r²SCAN": [0.9, 1.57]}, "top_over_the_lowest_form_eV": {"r²SCAN": 1.57}}], "lowest_route_along_[1-10]": {"hops_in_a_repeat": 3, "repeat_A": {"[1-10]": 2.11, "[11-2]": 3.65}, "highest_hop": 2, "migration_barrier_eV": {"r²SCAN": 1.57, "PBEsol": 1.67, "RPBE": 1.48}}, "lowest_route_along_[11-2]": {"hops_in_a_repeat": 3, "repeat_A": {"[1-10]": 2.11, "[11-2]": 3.65}, "highest_hop": 2, "migration_barrier_eV": {"r²SCAN": 1.57, "PBEsol": 1.67, "RPBE": 1.48}}}], "result": {"in the perfect crystal": {"migration_barrier_eV": {"r²SCAN": 0.12, "PBEsol": 0.12, "RPBE": 0.1}}, "along [1-10]": {"migration_barrier_eV": {"r²SCAN": 1.57, "PBEsol": 1.67, "RPBE": 1.48}}, "along [11-2]": {"migration_barrier_eV": {"r²SCAN": 1.57, "PBEsol": 1.67, "RPBE": 1.48}}, "segregation_energy_eV_negative_if_bound": {"r²SCAN": -2.39, "PBEsol": -2.62, "RPBE": -2.42}, "easiest_top_over_the_lowest_state_in_the_perfect_crystal_eV": {"r²SCAN": -0.82, "PBEsol": -0.95, "RPBE": -0.95}, "easiest_direction_less_the_perfect_crystal_eV": {"r²SCAN": 1.45, "PBEsol": 1.55, "RPBE": 1.38}, "agreement": "The methods agree on the sign. In r²SCAN, PBEsol and RPBE the migration barrier is higher along the boundary. They span 0.17 eV, or 11% of the largest.", "with_the_segregation_energy_counted": {"about": "That difference plus the segregation energy is the change in the activation energy of the flux that this defect carries, while it's dilute and in equilibrium with the perfect crystal. A strongly bound one soon fills its sites, and then gains less. Another defect may carry more.", "easiest_direction_less_the_perfect_crystal_eV": {"r²SCAN": -0.94, "PBEsol": -1.07, "RPBE": -1.04}, "agreement": "The methods agree on the sign. In r²SCAN, PBEsol and RPBE that flux has a lower activation energy along the boundary. They span 0.13 eV, or 12% of the largest."}, "log10_rates": {"about": "The common logarithm of (kT/h) exp(−E/kT), per second, with that migration barrier as E. The prefactor is assumed, and entropies and correlation are left out, so it may be off by a few powers of ten. It's for a defect that is already there.", "at_100_C": {"easiest direction": {"r²SCAN": -8.3, "PBEsol": -9.7, "RPBE": -7.1, "spread": 2.6}, "perfect crystal": {"r²SCAN": 11.3, "PBEsol": 11.3, "RPBE": 11.5, "spread": 0.2}}, "at_400_C": {"easiest direction": {"r²SCAN": 1.4, "PBEsol": 0.6, "RPBE": 2.1, "spread": 1.5}, "perfect crystal": {"r²SCAN": 12.2, "PBEsol": 12.2, "RPBE": 12.4, "spread": 0.2}}}}, "structures": {"of": "F as an interstitial, at the boundary, relaxed in r²SCAN", "cell_A": [[8.4373, 0.0, 0.0], [4.2186, 7.3069, 0.0], [0.0, 0.0, 24.9677]], "boundary_at_z_A": 12.48, "symbols": "Al Ru Al Al Ru Al Ru Al Al Ru Al Ru Al Al Ru Al Ru Al Al Ru Ru Al Ru Al Ru Al Ru Al Ru Al Ru Al Ru Al Ru Al Ru Al Ru Al Ru Al Ru Ru Al Ru Al Ru Al Ru Al Ru Al Ru Al Ru Al Ru Al Ru Al Ru Al Ru Al Ru Ru Al Ru Al Ru Al Ru Al Ru Al Ru Al Ru Al Ru Al Ru Al Ru Al Ru Al Ru Ru Al Ru Al Ru Al Ru Al Ru Al Ru Al Ru Al Ru Al Ru Al Ru Al Ru Al Ru F", "lowest_form_A": [[4.22, 1.22, 0.0], [2.11, 0.0, 1.16], [2.11, 2.44, 1.96], [2.11, 2.44, 23.01], [2.11, 0.0, 23.81], [6.33, 4.87, 0.0], [4.22, 3.65, 1.16], [4.22, 6.09, 1.96], [4.22, 6.09, 23.01], [4.22, 3.65, 23.81], [8.44, 1.22, 0.0], [6.33, 0.0, 1.16], [6.33, 2.44, 1.96], [6.33, 2.44, 23.01], [6.33, 0.0, 23.81], [10.55, 4.87, 0.0], [8.44, 3.65, 1.16], [8.44, 6.09, 1.96], [8.44, 6.09, 23.01], [8.44, 3.65, 23.81], [4.22, 1.22, 2.61], [2.11, -0.0, 3.75], [2.11, 2.43, 4.49], [4.22, 1.22, 5.36], [2.11, 0.0, 6.24], [2.11, 2.44, 7.12], [4.22, 1.22, 7.99], [2.11, -0.0, 8.72], [2.11, 2.44, 9.87], [4.23, 1.21, 10.52], [2.11, 0.05, 11.32], [2.11, 2.44, 12.48], [2.11, 0.05, 13.65], [4.23, 1.21, 14.45], [2.11, 2.44, 15.1], [2.11, -0.0, 16.24], [4.22, 1.22, 16.98], [2.11, 2.44, 17.85], [2.11, 0.0, 18.73], [4.22, 1.22, 19.61], [2.11, 2.43, 20.48], [2.11, -0.0, 21.22], [4.22, 1.22, 22.36], [6.33, 4.87, 2.61], [4.22, 3.65, 3.75], [4.22, 6.09, 4.49], [6.33, 4.87, 5.35], [4.22, 3.65, 6.24], [4.22, 6.09, 7.11], [6.33, 4.87, 7.96], [4.22, 3.66, 8.72], [4.24, 6.08, 9.86], [6.33, 4.87, 10.49], [4.17, 3.63, 11.32], [4.12, 6.15, 12.48], [4.17, 3.63, 13.65], [6.33, 4.87, 14.48], [4.24, 6.08, 15.11], [4.22, 3.66, 16.24], [6.33, 4.87, 17.0], [4.22, 6.09, 17.85], [4.22, 3.65, 18.73], [6.33, 4.87, 19.62], [4.22, 6.09, 20.48], [4.22, 3.65, 21.22], [6.33, 4.87, 22.36], [8.44, 1.22, 2.61], [6.33, -0.0, 3.75], [6.33, 2.43, 4.49], [8.44, 1.22, 5.36], [6.33, 0.0, 6.24], [6.33, 2.43, 7.11], [8.44, 1.22, 7.99], [6.33, 0.0, 8.73], [6.33, 2.46, 9.86], [8.43, 1.21, 10.51], [6.33, 0.0, 11.31], [6.33, 2.32, 12.48], [6.33, 0.0, 13.66], [8.42, 1.21, 14.45], [6.33, 2.46, 15.11], [6.33, 0.0, 16.24], [8.44, 1.22, 16.98], [6.33, 2.43, 17.85], [6.33, 0.0, 18.73], [8.44, 1.22, 19.61], [6.33, 2.43, 20.48], [6.33, -0.0, 21.22], [8.44, 1.22, 22.35], [10.55, 4.87, 2.61], [8.44, 3.65, 3.75], [8.44, 6.09, 4.49], [10.55, 4.87, 5.36], [8.44, 3.65, 6.24], [8.44, 6.09, 7.11], [10.55, 4.87, 7.99], [8.43, 3.66, 8.72], [8.42, 6.08, 9.86], [10.55, 4.89, 10.51], [8.48, 3.63, 11.32], [8.53, 6.15, 12.48], [8.48, 3.63, 13.65], [10.55, 4.89, 14.45], [8.42, 6.08, 15.11], [8.43, 3.66, 16.24], [10.55, 4.87, 16.98], [8.44, 6.09, 17.85], [8.44, 3.65, 18.73], [10.55, 4.87, 19.61], [8.44, 6.09, 20.48], [8.44, 3.65, 21.22], [10.55, 4.87, 22.35], [6.32, 4.86, 12.48]], "top_of_the_easiest_route_A": [[4.22, 1.22, 0.0], [2.11, 0.0, 1.16], [2.11, 2.44, 1.96], [2.11, 2.44, 23.01], [2.11, 0.0, 23.81], [6.33, 4.87, 0.0], [4.22, 3.65, 1.16], [4.22, 6.09, 1.96], [4.22, 6.09, 23.01], [4.22, 3.65, 23.81], [8.44, 1.22, 0.0], [6.33, 0.0, 1.16], [6.33, 2.44, 1.96], [6.33, 2.44, 23.01], [6.33, 0.0, 23.81], [10.55, 4.87, 0.0], [8.44, 3.65, 1.16], [8.44, 6.09, 1.96], [8.44, 6.09, 23.01], [8.44, 3.65, 23.81], [4.22, 1.22, 2.6], [2.12, 0.01, 3.76], [2.12, 2.46, 4.47], [4.24, 1.24, 5.27], [2.14, 0.03, 6.27], [2.12, 2.48, 7.09], [4.24, 1.24, 7.82], [2.15, 0.04, 8.9], [2.13, 2.48, 9.8], [4.44, 1.43, 10.13], [3.06, 0.51, 11.71], [2.1, 2.72, 12.54], [2.15, -0.08, 13.8], [4.17, 1.19, 14.48], [2.08, 2.39, 15.2], [2.07, -0.03, 16.27], [4.19, 1.19, 17.04], [2.08, 2.41, 17.88], [2.08, -0.03, 18.76], [4.2, 1.2, 19.64], [2.09, 2.42, 20.5], [2.1, -0.02, 21.23], [4.21, 1.21, 22.36], [6.33, 4.88, 2.61], [4.24, 3.67, 3.73], [4.24, 6.11, 4.47], [6.34, 4.9, 5.34], [4.24, 3.68, 6.21], [4.25, 6.12, 7.08], [6.36, 4.93, 7.97], [4.26, 3.7, 8.69], [4.17, 6.08, 9.72], [6.32, 5.01, 10.52], [4.26, 3.67, 11.32], [3.92, 5.97, 12.46], [4.2, 3.65, 13.69], [6.32, 4.81, 14.5], [4.16, 6.04, 15.12], [4.18, 3.61, 16.27], [6.29, 4.84, 17.02], [4.19, 6.06, 17.87], [4.2, 3.63, 18.76], [6.31, 4.85, 19.63], [4.2, 6.07, 20.49], [4.2, 3.64, 21.24], [6.32, 4.86, 22.36], [8.45, 1.22, 2.61], [6.34, 0.02, 3.73], [6.35, 2.46, 4.47], [8.46, 1.23, 5.34], [6.35, 0.03, 6.21], [6.38, 2.48, 7.08], [8.49, 1.23, 7.97], [6.37, 0.06, 8.7], [6.49, 2.55, 9.78], [8.48, 1.17, 10.49], [6.14, 0.03, 11.3], [6.31, 2.43, 12.47], [6.26, -0.02, 13.68], [8.4, 1.18, 14.55], [6.27, 2.39, 15.17], [6.3, -0.04, 16.26], [8.4, 1.18, 17.04], [6.3, 2.41, 17.88], [6.3, -0.03, 18.75], [8.42, 1.2, 19.64], [6.31, 2.42, 20.5], [6.31, -0.02, 21.23], [8.43, 1.21, 22.36], [10.55, 4.88, 2.61], [8.45, 3.67, 3.72], [8.45, 6.1, 4.47], [10.57, 4.89, 5.33], [8.46, 3.68, 6.19], [8.47, 6.1, 7.09], [10.58, 4.91, 7.93], [8.5, 3.7, 8.66], [8.47, 6.1, 9.79], [10.56, 4.89, 10.47], [8.44, 3.66, 11.25], [8.53, 5.88, 12.62], [8.39, 3.57, 13.64], [10.47, 4.82, 14.51], [8.4, 6.06, 15.24], [8.4, 3.62, 16.24], [10.52, 4.84, 17.03], [8.41, 6.06, 17.89], [8.41, 3.63, 18.75], [10.52, 4.85, 19.64], [8.42, 6.07, 20.5], [8.42, 3.64, 21.23], [10.54, 4.86, 22.36], [4.83, 7.6, 12.07]]}, "run_times": ["search for forms and paths on the learned potential PET-MAD (113 atoms): 933 s on 16 vCPUs (AMD EPYC).", "r²SCAN relaxations of forms, paths and saddles in the DFT code, 28 runs (113 to 129 atoms): 36 to 2,987 s each on 8 vCPUs (AMD EPYC, AMD EPYC 9755, Intel Xeon, Intel Xeon 6975P-C).", "search for forms and paths on the learned potential PET-MAD, 15 runs (113 to 129 atoms): 2 to 1,260 s each on 8 vCPUs (AMD EPYC, Intel Xeon).", "r²SCAN single point, with a search for lower electronic states, in the DFT code, 8 runs (112 to 129 atoms): 40 to 138 s each on one H100.", "PBEsol stresses of the perfect crystal, for its lattice, in the DFT code (2 atoms): 5 s on 16 vCPUs (AMD EPYC).", "PBEsol single point, with a search for lower electronic states, in the DFT code, 4 runs (113 to 129 atoms): 20 to 30 s each on one H100.", "RPBE stresses of the perfect crystal, for its lattice, in the DFT code (2 atoms): 5 s on 16 vCPUs (AMD EPYC).", "RPBE single point, with a search for lower electronic states, in the DFT code, 4 runs (113 to 129 atoms): 19 to 25 s each on one H100.", "PBEsol single point, with a search for lower electronic states, in the DFT code (112 atoms): 19 s on one H200.", "RPBE single point, with a search for lower electronic states, in the DFT code (112 atoms): 18 s on one H200.", "r²SCAN single point, with a search for lower electronic states, in the DFT code (128 atoms): 607 s on 16 vCPUs (Intel Xeon).", "PBEsol single point, with a search for lower electronic states, in the DFT code (128 atoms): 121 s on 16 vCPUs (AMD EPYC).", "RPBE single point, with a search for lower electronic states, in the DFT code (128 atoms): 146 s on 16 vCPUs (AMD EPYC)."]}